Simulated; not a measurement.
{"series": "Adsorption of HF on monoclinic HfO₂(-111)", "what_changes": "how the surface is ended", "about": "These values are gathered from the members' own records, and the series may have further members that aren't given here. A pair of members is compared in the methods that have both. The methods disagree on it if two put it in opposite orders, each by more than any stated margin, and it's otherwise too close to tell if one is within that margin. Signs are counted likewise. A percentage is null where the mean size is within the margin. Agreement between methods doesn't show that they're right.", "quantities": [{"quantity": "adsorption energy, in eV", "methods_and_checks": ["Plane-wave PAW DFT, with one adsorbate in a periodic slab's cell. A learned potential proposed the poses, r²SCAN+rVV10 relaxed the best, and the other functionals took its lowest structure, which they relaxed again on metals and left as it was elsewhere, so another form may be lower in them. Each value is for the lowest structure found in which the adsorbate stays whole, counted from the clean slab and the free adsorbate, and is negative for binding. A member that reacted in every start, or in effect in its lowest structure, is missing. Reactions weren't searched for and no barrier was calculated, so a member with no remark on a lower product may be only metastable too. Members can also differ in their cell, as each one's coverage shows, and unlike surfaces in their slab's thickness and in how fully they're ended."], "members": [{"member": "bare monoclinic HfO₂(-111)", "note": "0.8 per nm²; F bonded to the surface's Hf at 2.44 Å, hydrogen-bonded; the search also met a lower product of a reaction, at -2.23 eV in r²SCAN+rVV10; its class is unchecked against measurements", "r²SCAN+rVV10": -0.4, "rev-vdW-DF2": -0.26, "RPBE-D3": -0.13, "HSE06-D3": -0.28, "ωB97M-V": -0.29}, {"member": "chlorinated monoclinic HfO₂(-111), with 2.3 terminal Cl and 6.9 bridging Cl per nm²", "note": "0.8 per nm²; hydrogen-bonded; the search also met a lower product of a reaction, at -0.87 eV in r²SCAN+rVV10; its class is unchecked against measurements", "r²SCAN+rVV10": -0.38, "rev-vdW-DF2": -0.32, "RPBE-D3": -0.27, "HSE06-D3": -0.33, "ωB97M-V": -0.34}, {"member": "fluorinated monoclinic HfO₂(-111), with 18.3 F per nm²", "note": "0.8 per nm²; F bonded to the surface's Hf at 2.25 Å, hydrogen-bonded, with 1 Hf–F bond of the slab opened; counted from a metastable form of the clean slab; its class is unchecked against measurements", "r²SCAN+rVV10": -0.82, "rev-vdW-DF2": -0.62, "RPBE-D3": -0.36, "HSE06-D3": -0.71, "ωB97M-V": -0.73}, {"member": "hydroxylated monoclinic HfO₂(-111), with 2.3 terminal OH and 2.3 bridging OH per nm²", "note": "0.8 per nm²; F bonded to the surface's Hf at 2.30 Å, hydrogen-bonded; the search also met a lower product of a reaction, at -1.87 eV in r²SCAN+rVV10; its class is unchecked against measurements", "r²SCAN+rVV10": -0.77, "rev-vdW-DF2": -0.61, "RPBE-D3": -0.44, "HSE06-D3": -0.64, "ωB97M-V": -0.69}, {"member": "hydroxylated monoclinic HfO₂(-111), with 2.3 terminal OH, 2.3 bridging OH and 2.3 H₂O per nm²", "note": "0.8 per nm²; hydrogen-bonded; the search also met a lower product of a reaction, at -1.79 eV in r²SCAN+rVV10; its class is unchecked against measurements", "r²SCAN+rVV10": -0.81, "rev-vdW-DF2": -0.77, "RPBE-D3": -0.68, "HSE06-D3": -0.78, "ωB97M-V": -0.71}], "agreement": {"margin": 0.05, "all methods": {"on_each_member's_sign": {"agree": 5, "disagree": 0}, "on_each_pair's_order": {"agree": 6, "disagree": 1, "too_close_to_tell": 3}}, "rev-vdW-DF2 against r²SCAN+rVV10": {"on_each_member's_sign": {"agree": 5, "disagree": 0}, "on_each_pair's_order": {"agree": 6, "disagree": 0, "too_close_to_tell": 4}, "mean_difference": 0.12, "mean_absolute_difference_as_percent_of_the_mean_size": 18.9, "mean_absolute_difference_in_changes_between_members_as_percent_of_their_mean_size": 32.6}, "RPBE-D3 against r²SCAN+rVV10": {"on_each_member's_sign": {"agree": 5, "disagree": 0}, "on_each_pair's_order": {"agree": 6, "disagree": 0, "too_close_to_tell": 4}, "mean_difference": 0.26, "mean_absolute_difference_as_percent_of_the_mean_size": 40.9, "mean_absolute_difference_in_changes_between_members_as_percent_of_their_mean_size": 69.8}, "HSE06-D3 against r²SCAN+rVV10": {"on_each_member's_sign": {"agree": 5, "disagree": 0}, "on_each_pair's_order": {"agree": 6, "disagree": 0, "too_close_to_tell": 4}, "mean_difference": 0.088, "mean_absolute_difference_as_percent_of_the_mean_size": 13.8, "mean_absolute_difference_in_changes_between_members_as_percent_of_their_mean_size": 20.9}, "ωB97M-V against r²SCAN+rVV10": {"on_each_member's_sign": {"agree": 5, "disagree": 0}, "on_each_pair's_order": {"agree": 6, "disagree": 0, "too_close_to_tell": 4}, "mean_difference": 0.084, "mean_absolute_difference_as_percent_of_the_mean_size": 13.2, "mean_absolute_difference_in_changes_between_members_as_percent_of_their_mean_size": 12.4}}}]}